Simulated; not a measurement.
{"subject": "Segregation of P to the Σ11 (113)[1-10] symmetric tilt boundary of Ir (fcc)", "series": ["Guests at the Σ11 (113)[1-10] symmetric tilt boundary of Ir (fcc), in which the guest changes", "P at the grain boundaries of Ir (fcc), in which the boundary changes", "P at the Σ11 (113)[1-10] symmetric tilt boundary of fcc metals, in which the host changes"], "method": "Plane-wave PAW r²SCAN, at a cutoff of 570 eV, with no spin–orbit coupling, zero-point energy or entropy. The periodic cell has 154 sites and one guest for every 0.86 nm² of the boundary, 9.0 Å from its images. Its size is fixed, and its second boundary, whose atoms are held, is 12.9 Å away. The learned potential PET-MAD proposed forms at the boundary from 46 starts. r²SCAN relaxed 5 of those forms, mostly the likeliest to be lowest. The perfect crystal, in a cell of 108 sites, was searched likewise. The starts had the guest both on sites and in holes, and an atom that it replaces goes to the perfect crystal. A guest beside a vacancy wasn't tried, and a large one may lie lower there. Relaxations ran to 0.015 eV/Å, looser than the program's default, on 4 k-points with a Gaussian smearing of 0.25 eV. Each energy is a single point on 28 k-points, at a smearing of 0.15 eV, with a search for lower electronic states, extrapolated to no smearing. In those the program solves a few k-points and interpolates to the rest, which isn't its default, and the search's trials take a coarser mesh. The other cells' meshes are about as dense. The other methods are such single points on r²SCAN's lowest structures, scaled to their own volume of Ir: PBEsol (330 eV, lengths × 0.9959) and RPBE (330 eV, lengths × 1.011). Neighbours are an element's atoms up to 1.25 times as far as its nearest. A segregation energy is a form's energy less that of the guest's lowest form in the perfect crystal, so a negative one means that the boundary binds it. Whether the guest would dissolve or precipitate isn't tested.", "known_errors": "In our tests on 14 cases in metals, twice the area moved the lowest segregation energy by 0.04 eV on average (6% of the mean size, and at most 0.20 eV), and the change in the work of separation by 0.05 eV on average (5% of the mean size, and at most 0.39 eV). Harder searches on other potentials found a form over 0.05 eV lower, in the bulk or at the boundary, in none of 40 random cases, and on the faces in 1 of 40.", "lab_check": "This sort missed its lab check, of segregation energies in metals. Differences between guests' enthalpies in one metal were off by 0.43 eV, or 139% of their measured size. The median of three of our higher-energy boundaries stood for a polycrystal. Ours is the lowest site's energy at 0 K, while a measurement is made hot, and averages over many sites.", "clean_boundary": {"method": "r²SCAN", "crystal": "fcc", "sigma": 11, "disorientation_deg": 50.48, "energy_J_m2": 0.605, "excess_volume_A": 0.13, "work_of_separation_J_m2": 5.66, "roomiest_hole_radius_A": 2.08, "roomiest_hole_radius_in_the_bulk_A": 1.92, "repeat_in_coincidence_cells": 1, "found_by": "A search of 2,755 trials on interatomic potentials, ranked by the learned PET-MAD, varied the grains' slide, the boundary's number of atoms and its repeat, at the crystal's composition. r²SCAN relaxed the lowest candidates, and this is the lowest of those that ended soundly, or the simplest that ties with it."}, "in_the_perfect_crystal": [{"form": "in place of Ir", "r²SCAN": {"site_without_the_guest": {"neighbours": "12 Ir at a mean 2.72 Å", "Voronoi_volume_A3": 14.2}, "guest_off_that_site_A": 0.43, "guest_to_neighbours_A": {"Ir": [2.42, 2.43, 2.44, 2.45, 2.72, 2.74, 2.75, 2.76]}, "guest_Voronoi_volume_A3": 14.0, "largest_move_of_the_host_A": 0.03, "guest_Bader_charge_e": 0.17}}, {"form": "interstitial", "r²SCAN": {"nearest_site_of_the_clean_cell_A": 1.92, "guest_to_neighbours_A": {"Ir": [2.18, 2.18, 2.18, 2.18, 2.18, 2.18]}, "guest_Voronoi_volume_A3": 10.3, "largest_move_of_the_host_A": 0.26, "guest_Bader_charge_e": 0.82, "above_the_lowest_eV": 1.87}}], "at_the_boundary": [{"form": "in place of Ir, 1.3 Å from the plane", "such_places_per_nm2": 16.32, "r²SCAN": {"site_without_the_guest": {"neighbours": "11 Ir at a mean 2.70 Å", "Voronoi_volume_A3": 14.6}, "guest_to_neighbours_A": {"Ir": [2.38, 2.4, 2.41, 2.62, 2.62, 2.7, 2.75, 2.76, 2.84]}, "guest_Voronoi_volume_A3": 13.9, "largest_move_of_the_host_A": 0.33, "guest_Bader_charge_e": 0.17, "segregation_energy_eV": -0.98}}, {"form": "interstitial, on the plane", "such_places_per_nm2": 8.16, "r²SCAN": {"nearest_site_of_the_clean_cell_A": 2.02, "guest_to_neighbours_A": {"Ir": [2.22, 2.22, 2.25, 2.25, 2.25, 2.25, 2.64, 2.65]}, "guest_Voronoi_volume_A3": 10.3, "largest_move_of_the_host_A": 0.2, "guest_Bader_charge_e": 0.44, "segregation_energy_eV": -0.41}}, {"form": "in place of Ir, 1.7 Å from the plane", "such_places_per_nm2": 16.32, "r²SCAN": {"site_without_the_guest": {"neighbours": "12 Ir at a mean 2.72 Å", "Voronoi_volume_A3": 14.3}, "guest_off_that_site_A": 0.66, "guest_to_neighbours_A": {"Ir": [2.34, 2.34, 2.37, 2.37, 2.45, 2.8, 2.81]}, "guest_Voronoi_volume_A3": 14.0, "largest_move_of_the_host_A": 0.17, "guest_Bader_charge_e": 0.22, "segregation_energy_eV": -0.35}}, {"form": "in place of Ir, 0.2 Å from the plane (the roomiest site)", "such_places_per_nm2": 8.16, "r²SCAN": {"site_without_the_guest": {"neighbours": "12 Ir at a mean 2.75 Å", "Voronoi_volume_A3": 15.0}, "guest_off_that_site_A": 0.62, "guest_to_neighbours_A": {"Ir": [2.32, 2.43, 2.45, 2.46, 2.55, 2.88]}, "guest_Voronoi_volume_A3": 15.0, "largest_move_of_the_host_A": 0.12, "guest_Bader_charge_e": 0.2, "segregation_energy_eV": -0.3}}, {"form": "in place of Ir, 3.6 Å from the plane (the tightest site)", "such_places_per_nm2": 16.32, "r²SCAN": {"site_without_the_guest": {"neighbours": "12 Ir at a mean 2.71 Å", "Voronoi_volume_A3": 14.1}, "guest_off_that_site_A": 0.42, "guest_to_neighbours_A": {"Ir": [2.39, 2.45, 2.47, 2.48, 2.52, 2.71, 2.83, 2.91, 2.96, 2.96]}, "guest_Voronoi_volume_A3": 13.9, "largest_move_of_the_host_A": 0.06, "guest_Bader_charge_e": 0.17, "segregation_energy_eV": -0.07}}], "lowest_form": {"segregation_energy_eV": {"r²SCAN": -0.98, "PBEsol": -0.98, "RPBE": -0.89}, "agreement": "The methods agree on the sign. In r²SCAN, PBEsol and RPBE the boundary binds the guest. They span 0.09 eV, or 9% of the largest."}, "cohesion": {"method": "The cell is parted at the weakest cut that was found for the clean boundary (others may be as weak) by 13 Å of vacuum, with a dipole correction, and relaxed. The change in the work of separation is the guest's energy on the faces less that in its lowest form at the boundary (Rice and Wang's measure), so a positive one strengthens it and a negative one embrittles it. This is ideal brittle parting, with no plasticity, and it matters only as far as the guest gathers there. r²SCAN relaxed 6 of the potential's forms on the faces.", "lab_check": "This sort passed its lab check, of the sign of a guest's effect on cohesion in metals. Most of those measurements are loose, and the size of the change is unchecked.", "with_the_guest_in_its_lowest_form_on_or_just_under_either_face": {"form": "added, 0.9 Å beyond the outermost plane of a face", "r²SCAN": {"guest_to_neighbours_A": {"Ir": [2.38, 2.38, 2.42, 2.42, 2.86]}, "largest_move_of_the_host_A": 0.08, "guest_Bader_charge_e": 0.05, "change_in_work_function_eV": -0.03, "segregation_energy_eV": -4.02}, "change_in_work_of_separation_eV_per_guest": {"r²SCAN": -3.03, "PBEsol": -2.9, "RPBE": -2.78}, "at_this_coverage": {"r²SCAN": {"J_m2": -0.57, "percent_of_the_clean_work": -10.0}}, "agreement": "The methods agree on the sign. In r²SCAN, PBEsol and RPBE it lowers the work of separation of the boundary. They span 0.25 eV, or 8% of the largest."}, "with_the_guest_left_where_that_cut_finds_it": {"form": "1.3 Å beyond the outermost plane of a face, with one Ir site left empty on the other face", "r²SCAN": {"site_without_the_guest": {"neighbours": "7 Ir at a mean 2.64 Å"}, "guest_to_neighbours_A": {"Ir": [2.28, 2.28, 2.34]}, "largest_move_of_the_host_A": 0.13, "guest_Bader_charge_e": 0.17, "change_in_work_function_eV": 0.06, "segregation_energy_eV": -2.97}, "change_in_work_of_separation_eV_per_guest": {"r²SCAN": -1.99, "PBEsol": -1.73, "RPBE": -1.87}, "at_this_coverage": {"r²SCAN": {"J_m2": -0.37, "percent_of_the_clean_work": -6.6}}, "agreement": "The methods agree on the sign. In r²SCAN, PBEsol and RPBE it lowers the work of this parting, which isn't the easiest. They span 0.26 eV, or 13% of the largest."}}, "structure": {"about": "The lowest form at the boundary, relaxed in r²SCAN, in Å, from the guest outwards. The boundary is normal to z.", "cell": [[9.516, -4.509, 0.0], [0.0, 9.017, 0.0], [0.0, 0.0, 25.764]], "atoms": "P 0.00 0.00 0.00; Ir 0.01 -0.24 2.36; Ir -1.35 1.76 -0.91; Ir 1.36 1.76 -0.91; Ir -1.34 -0.69 -2.14; Ir 1.36 -0.68 -2.14; Ir 0.01 2.30 1.43; Ir -2.73 -0.29 0.12; Ir 2.75 -0.29 0.12; Ir 0.01 -2.70 -0.89; Ir -1.39 -2.34 1.41; Ir 1.41 -2.34 1.41; Ir 0.01 1.39 -3.28; Ir -2.72 2.21 1.41; Ir 2.74 2.21 1.41; Ir -2.70 -0.26 2.69; Ir 2.72 -0.26 2.68; Ir -2.70 -2.72 -0.94; Ir 2.71 -2.72 -0.94; Ir -1.34 1.77 3.72; Ir 1.36 1.77 3.73; Ir 0.01 3.84 -2.14; Ir -1.37 4.25 0.11; Ir -2.71 1.38 -3.29; Ir 2.73 1.38 -3.29; Ir -4.07 1.78 -0.94; Ir 4.08 1.78 -0.94; Ir 0.01 -1.08 -4.45; Ir 0.01 -2.70 3.71; Ir -4.07 -0.67 -2.16; Ir 4.09 -0.67 -2.16; Ir -1.35 -3.12 -3.29; Ir 1.36 -3.12 -3.29; Ir -4.08 -2.30 1.41; Ir 4.10 -2.30 1.40; Ir 1.38 -4.77 0.11; Ir -1.34 -0.68 4.94; Ir 1.35 -0.68 4.94; Ir -2.71 3.84 -2.16; Ir -1.36 4.26 2.70; Ir -2.71 -1.08 -4.46; Ir 2.72 -1.08 -4.46; Ir -2.71 -2.72 3.76; Ir 2.72 -2.72 3.76; Ir 1.38 -4.76 2.70; Ir -1.35 3.43 -4.46; Ir 1.37 3.43 -4.46; Ir -4.07 1.78 3.74; Ir 4.08 1.78 3.75; Ir -1.35 0.97 -5.61; Ir 1.37 0.97 -5.61; Ir -4.07 4.25 0.11; Ir 4.08 -3.13 -3.29; Ir 0.01 1.38 6.08; Ir 2.73 -5.18 -2.16; Ir 0.01 3.83 4.95; Ir 4.08 -4.76 0.11; Ir -4.07 -0.68 4.95; Ir 4.09 -0.68 4.95; Ir -4.07 4.25 2.69; Ir 0.01 -3.54 -5.61; Ir -2.71 1.38 6.08; Ir 2.72 1.38 6.09; Ir -2.71 3.83 4.96; Ir 4.09 -4.77 2.69; Ir -4.07 3.42 -4.46; Ir -1.35 -3.13 6.09; Ir 1.36 -3.13 6.09; Ir -4.07 0.97 -5.61; Ir 4.09 0.97 -5.61; Ir -1.35 -1.49 -6.78; Ir 1.36 -1.49 -6.79; Ir 2.72 -3.54 -5.62; Ir 0.01 -1.08 7.25; Ir 0.01 3.01 -6.78; Ir 2.72 -5.19 4.96; Ir -2.71 -1.08 7.25; Ir 2.72 -1.08 7.25; Ir -4.07 5.89 -3.29; Ir -2.71 3.01 -6.78; Ir 2.72 3.01 -6.78; Ir 0.01 0.56 -7.92; Ir 4.08 -3.13 6.09; Ir -4.07 -1.49 -6.78; Ir 4.08 -1.49 -6.78; Ir -1.35 3.42 7.26; Ir 1.37 3.42 7.26; Ir 4.08 -5.59 -4.46; Ir -2.71 5.48 -5.62; Ir -2.71 0.56 -7.92; Ir 2.72 0.56 -7.92; Ir -1.35 0.97 8.41; Ir 1.37 0.97 8.41; Ir 1.36 -3.95 -7.92; Ir -4.07 3.42 7.26; Ir 0.01 -3.54 8.41; Ir 0.01 -1.90 -9.14; Ir -4.07 0.97 8.41; Ir -4.07 5.89 6.10; Ir 4.09 0.97 8.41; Ir -1.35 5.07 -7.92; Ir 2.73 -3.54 8.42; Ir -1.35 2.61 -9.14; Ir 1.37 2.61 -9.14; Ir -2.71 -1.90 -9.14; Ir 2.73 -1.90 -9.14; Ir 4.08 -3.95 -7.92; Ir -1.35 -1.50 9.58; Ir 1.37 -1.50 9.58; Ir 4.09 -5.59 7.26; Ir 0.01 3.01 9.59; Ir -4.07 5.07 -7.92; Ir -1.35 0.15 -10.19; Ir 1.37 0.15 -10.19; Ir -4.07 2.61 -9.13; Ir -2.71 5.47 8.42; Ir -2.71 3.01 9.58; Ir 2.73 3.01 9.58; Ir -4.06 -1.50 9.58; Ir 4.08 -1.50 9.57; Ir 0.01 0.56 10.72; Ir -4.07 0.15 -10.19; Ir 4.08 0.15 -10.19; Ir -2.71 0.56 10.72; Ir 2.73 0.56 10.72; Ir 0.01 -4.36 -10.19; Ir 2.73 -4.36 -10.19; Ir 1.37 -3.95 10.72; Ir -2.71 4.65 -10.19; Ir 0.01 2.17 -11.48; Ir -1.35 -2.33 -11.48; Ir 1.37 -2.33 -11.48; Ir 4.09 -6.40 -9.13; Ir -1.35 5.07 10.72; Ir -2.71 2.18 -11.48; Ir 2.73 2.17 -11.48; Ir 0.01 -1.90 11.94; Ir 4.09 -3.95 10.72; Ir -1.35 2.61 11.94; Ir 1.37 2.61 11.94; Ir -2.71 -1.90 11.94; Ir 2.73 -1.90 11.94; Ir -4.07 -2.33 -11.48; Ir 4.08 -2.33 -11.48; Ir -4.07 5.07 10.72; Ir -1.35 0.15 -12.77; Ir 1.37 0.15 -12.77; Ir -4.07 2.61 11.94; Ir -4.07 0.15 -12.77; Ir 4.08 0.15 -12.77; Ir 0.01 -4.36 -12.77; Ir 2.73 -4.36 -12.77; Ir -2.71 4.65 -12.77; Ir 4.09 -6.40 11.94"}, "run_times": ["relaxations with the learned potential PET-MAD, which propose the guest's sites, 3 runs (108 to 154 atoms): 138 to 250 s each on 16 vCPUs (AMD EPYC, Intel Xeon).", "r²SCAN relaxation, 3 runs (108 to 109 atoms): 135 to 470 s each on 8 vCPUs (AMD EPYC).", "r²SCAN single point, with a search for lower electronic states, in the DFT code, 5 runs (108 to 155 atoms): 302 to 2,062 s each on 16 vCPUs (AMD EPYC).", "r²SCAN single point, with a search for lower electronic states, in the DFT code, 6 runs (108 to 155 atoms): 38 to 129 s each on one H200.", "PBEsol stresses of the perfect crystal, for its lattice, in the DFT code (1 atoms): 5 s on 16 vCPUs (AMD EPYC).", "PBEsol single point, with a search for lower electronic states, in the DFT code, 2 runs (108 atoms): 139 to 197 s each on 8 vCPUs (AMD EPYC).", "RPBE stresses of the perfect crystal, for its lattice, in the DFT code (1 atoms): 5 s on 16 vCPUs (AMD EPYC).", "RPBE single point, with a search for lower electronic states, in the DFT code, 2 runs (108 atoms): 145 to 190 s each on 8 vCPUs (AMD EPYC).", "r²SCAN relaxation, 4 runs (154 to 155 atoms): 14 to 16 s each on one H100.", "r²SCAN relaxation, 10 runs (154 to 155 atoms): 16 to 21 s each on one H200.", "r²SCAN relaxation (154 atoms): 237 s on 16 vCPUs (AMD EPYC).", "r²SCAN single point, with a search for lower electronic states, in the DFT code (154 atoms): 69 s on one H100.", "PBEsol single point, with a search for lower electronic states, in the DFT code, 4 runs (154 to 155 atoms): 23 to 40 s each on one H200.", "PBEsol single point, with a search for lower electronic states, in the DFT code (154 atoms): 652 s on 16 vCPUs (AMD EPYC).", "RPBE single point, with a search for lower electronic states, in the DFT code, 4 runs (154 to 155 atoms): 29 to 40 s each on one H200.", "RPBE single point, with a search for lower electronic states, in the DFT code (154 atoms): 777 s on 16 vCPUs (AMD EPYC)."]}